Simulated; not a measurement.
{"series": "Pairs of F on a site of O with a defect on a site of Mg in rock-salt MgO, at the charge 0", "what_changes": "the partner", "about": "These values are gathered from the members' own records, and the series may have further members that aren't given here. A pair of members is compared in the methods that have both. The methods disagree on it if two put it in opposite orders, each by more than any stated margin, and it's otherwise too close to tell if one is within that margin. Signs are counted likewise. A percentage is null where the mean size is within the margin. Agreement between methods doesn't show that they're right.", "quantities": [{"quantity": "the relaxation volume, in Å³", "methods_and_checks": ["Plane-wave PAW DFT, from supercells' stresses, with each method on its own lattice. Against measurements, and as a share of their mean size, HSE06 missed the volumes of 12 dopants in Si, Ge, GaAs and diamond by 20% on average, the pressure shifts of 16 levels in Si, Ge, GaAs and InP by 19%, and the traceless dipoles of 6 defects in Si and diamond by 26%, with every clear sign right. Most of those levels' shifts are largely the band's own. No other host was checked, and so no oxide or nitride."], "members": [{"member": "Al on a site of Mg", "HSE06": 10.2, "DD-r²SCAN": 9.6, "r²SCAN": 10.1}, {"member": "B on a site of Mg", "HSE06": 10.4, "DD-r²SCAN": 9.5, "r²SCAN": 9.9}, {"member": "Ga on a site of Mg", "HSE06": 12.4, "DD-r²SCAN": 11.7, "r²SCAN": 12.1}, {"member": "Li on a site of Mg", "HSE06": 0.2, "DD-r²SCAN": 0.0, "r²SCAN": 0.1}, {"member": "Na on a site of Mg", "HSE06": 5.6, "DD-r²SCAN": 5.1, "r²SCAN": 5.4}, {"member": "Sc on a site of Mg", "HSE06": 13.3, "DD-r²SCAN": 12.9, "r²SCAN": 13.0}, {"member": "Ti on a site of Mg", "HSE06": 8.2, "DD-r²SCAN": 7.1, "r²SCAN": 8.4}, {"member": "a vacancy of Mg", "HSE06": 2.0, "DD-r²SCAN": 1.9, "HSEsol": 1.6}], "agreement": {"margin": 0.7, "all methods": {"on_each_member's_sign": {"agree": 7, "disagree": 0, "too_close_to_tell": 1}, "on_each_pair's_order": {"agree": 27, "disagree": 0, "too_close_to_tell": 1}}, "DD-r²SCAN against HSE06": {"on_each_member's_sign": {"agree": 7, "disagree": 0, "too_close_to_tell": 1}, "on_each_pair's_order": {"agree": 27, "disagree": 0, "too_close_to_tell": 1}, "mean_difference": -0.563, "mean_absolute_difference_as_percent_of_the_mean_size": 7.2, "mean_absolute_difference_in_changes_between_members_as_percent_of_their_mean_size": 7.2}, "r²SCAN against HSE06": {"on_each_member's_sign": {"agree": 6, "disagree": 0, "too_close_to_tell": 1}, "on_each_pair's_order": {"agree": 20, "disagree": 0, "too_close_to_tell": 1}, "mean_difference": -0.186, "mean_absolute_difference_as_percent_of_the_mean_size": 2.8, "mean_absolute_difference_in_changes_between_members_as_percent_of_their_mean_size": 4.9}}}]}